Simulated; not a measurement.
{"film": "amorphous In–Zn oxide (In:Zn = 1:2)", "defect": "one F in place of an O", "series": "F atoms in place of O in amorphous In–Zn oxide (In:Zn = 1:2), from site to site", "method": "Plane-wave PAW DFT in our DFT code, at the one k-point (¼, ¼, ¼) and at the film's own fixed lattice. r²SCAN found the structures, with the middle of a smooth cutoff at 330 eV in the searches and then at 540 eV. HSE06, DD-PBE0 and HISS are single points at those structures, at 510 eV. DD-PBE0 has 1/ε∞ = 0.249 of exact exchange, by the film's calculated ε∞, and HISS is a double range-separated hybrid. An even number of electrons was relaxed without spin, and then tested for a lower magnetic state in r²SCAN, but not in the hybrids. \"HSE06, relaxed\" is no single point, but has each structure converged again in HSE06. At each charge DFT relaxed starting structures about the site. Where a first round of those gave a form of the wanted sort, with an even number of electrons, a learned potential proposed more. The lowest form of that sort was taken, which needn't be the lowest in the cell. Where hops were searched, it then settled, step by step, into any lower minimum that it reaches with its charge kept, either over less than 0.2 eV or, if that minimum is no hop away, by a way no higher than its lowest hop. The film wasn't annealed about it. At +1 it's the ion F⁻ at the chosen O's site, or within 2.5 Å of it. At −1, r²SCAN searched for a form that traps two further electrons on metals, of which one lies within 4.2 Å of that site or of the ion. Where there is none, or the level (+1/−1) lies over the conduction edge, it's a shallow donor as far as this search shows, and any such trap is at most metastable. Its starts had the ion at or beside its site, so that form and level are for an ion that has had no time to diffuse away. Parting into a neutral vacancy and a distant ion is often lower, and is estimated apart, where both were calculated. That adds the vacancy's formation energy to that of the added ion that is its cell's lowest in r²SCAN, with no interaction or barrier. Charge 0 wasn't searched, since all three traps of one electron that we tested gave it to the band in a larger cell. A hop moves the defect by over 1.5 Å, or changes which anions are bonded to each other. It keeps its charge all the way, and in r²SCAN has a barrier back of at least 0.15 eV. Ways on which the charge leaves for a band weren't aimed at, and don't count. A move of under 2.5 Å counts only if the ion both loses a metal and gains one. Changing places with an O was hardly searched. A hop may only cross the void that it's in, and leaving that can take several times as much, so the lowest doesn't show how mobile it is. Its hops were aimed at places between the film's atoms. Most leave its own site vacant, though an O may move in. Those by way of a second vacancy, which may be far lower, weren't searched. A hop's barrier is r²SCAN's highest saddle over the start, with no zero-point energy or correction for images. Where it has several, those within 0.1 eV of that one were tested too, and some lower ones, as where its prefactor is large. Its rate adds the waiting time over any of them that lengthens the wait by a quarter or more in some method. An untested one may still be the slowest. A rate is along that one way, and counts no time in any minimum but the start. A hop's end may fall further. A single hop may be undone, so these aren't the activation energies of diffusion. Climbing-image nudged elastic bands (NEBs) ran towards the likeliest neighbouring minima. A saddle was sought at each hump, and any that converged was relaxed down both sides, until saddles, or NEBs with no hump, joined the two ends, or a few rounds had run. The lowest hops found are given, with each sort of end in turn. Rates are from harmonic transition-state theory with quantum modes and no thermal expansion, times Skodje and Truhlar's tunnelling factor for a parabolic barrier. A prefactor is one saddle's rate divided by exp(−barrier/kT), so it includes the zero-point energy, which the barrier leaves out. Every method's rate has r²SCAN's prefactor, in which any other mode within 15 cm⁻¹ of zero counts as 15. The modes are the whole cell's, at the lower cutoff. Structures and charges are r²SCAN's. A way that was still unjoined after a few rounds of NEBs was dropped, unless those put it under every joined hop, in which case more were run. In, Ga and Zn count as bonded to O, F or N within 2.65, 2.35 and 2.5 Å, and to Cl within 0.35 more. Two anions are bonded within 2.1 Å, or 2.3 with Cl. A metal's count of O leaves out an added O₂. Its bond to O is broken or made if it passes that length by 0.15 Å on both sides.", "film's_making": "The film is modelled by 7 cubic, periodic and stoichiometric cells of 156 atoms, with no surface and no hydrogen of their own. A learned potential cooled each from a melt, at 10 K/ps from 1,900 to 700 K, at no pressure. 1 more of this film's cells was dropped for beginning to crystallise. r²SCAN relaxed the cells to zero pressure, though a cube keeps a shear stress of about 1 GPa, and aged them: it put a vacancy (neutral, and +2) or a proton at each O, or a hydride beside each metal atom, relaxed, undid that and relaxed again, and kept any form that was over 0.04 eV lower with no O–O or metal–metal bond. A wider search can still find lower ones. A sputtered or ALD film isn't made so, and its structure may differ.", "known_errors": "At 14 sites of seven such defects in two compositions, r²SCAN's search was repeated with about twice the starts and paths. Two, of F and Cl in an O's place, found lower starts and hadn't ended. Of the others' 14 lowest barriers, eight stayed within 0.05 eV, and six fell, by 3 to 23%, so a lower hop is often missed. Converged again in cells four times as large, in r²SCAN at the lower cutoff, 13 barriers moved by 0.06 eV (root mean square; 4% of their mean), and one of them by about 20%. Another, which moves 26 atoms, didn't converge there. At the same structures, 94 r²SCAN barriers, none of them O₂'s, differed in VASP by 0.05 eV (root mean square; 4% of their mean), and the oxide ion's by 9%. Against the RPA at the same structures, 131 barriers of F, Cl, N₂ and the oxide ion differed by 8% in r²SCAN, 4% in HSE06, 5% in DD-PBE0 and 14% in HISS (root mean squares, over their mean of 1.3 eV). These defects' prefactors weren't tested, and nor was the harmonic approximation.", "lab_check": "We know of no measured barrier or rate that is surely this defect's, so these values are unchecked.", "cell": {"atoms": "In24 Zn48 O84", "side_Å": 12.44, "film's_density_g/cm³": 6.17}, "site": "cell 3, site 97 (In2Zn2), an O that was chosen at random, apart from its cell's others, though its defect then led to a lower form of the cell", "charges": [{"charge": "+1", "start": {"it_is": "a fluoride ion", "its_anions": [{"atom": "F", "its_metals_(and_how_many_O_each_has)": "In at 2.20 Å (5 O), In at 2.22 Å (4 O), Zn at 2.34 Å (4 O)", "Bader_charge_e": -0.81}]}, "search": "36 relaxations at neighbouring places, 15 NEBs and 14 saddles, some of which may be the same", "hops": [{"hop": "F moves to another place", "its_move_Å": 3.0, "its_metals": {"kept": "InZn", "lost": "In", "gained": "Zn"}, "from_its_site_at_the_start_and_the_end_Å": [0.9, 2.7], "an_O_ends_within_1_Å_of_where_it_was": true, "saddles_on_the_way": 2, "film's_change": {"furthest_move": "F by 3.00 Å", "move_over_0.5_Å": "1 F, 3 O, 2 Zn and 1 In", "bonds_broken": "1 In–O and 2 Zn–O", "bonds_made": "2 In–O and 2 Zn–O"}, "saddle": {"its_unstable_mode_moves_most": "F", "its_anions": [{"atom": "F", "its_metals_(and_how_many_O_each_has)": "Zn at 2.04 Å (3 O), In at 2.18 Å (4 O), In at 2.32 Å (5 O)", "Bader_charge_e": -0.8}], "atoms_within_3.5_Å_of_the_moving_F_xyz": "F 0.00 0.00 0.00; Zn 0.75 -1.80 0.59; In 1.24 1.17 1.36; In -1.20 1.81 -0.82; O -1.80 1.43 1.23; O 1.58 -0.78 1.97; O -0.48 0.65 -2.52; O -0.44 -2.47 -0.87; Zn 0.16 -1.29 -2.33; Zn -2.15 -0.36 1.67; O 0.49 2.76 0.19; O 2.08 -0.81 -2.01; Zn 1.51 1.02 -2.72; O -3.08 -1.40 0.37; O 3.09 1.58 0.32", "imaginary_wavenumber_cm⁻¹": 66}, "end": {"it_is": "a fluoride ion", "its_anions": [{"atom": "F", "its_metals_(and_how_many_O_each_has)": "Zn at 2.04 Å (3 O), Zn at 2.05 Å (4 O), In at 2.20 Å (4 O)", "Bader_charge_e": -0.8}]}, "end_over_the_start_eV": {"r²SCAN": -0.01, "HSE06": -0.05, "DD-PBE0": -0.05, "HISS": -0.13, "HSE06, relaxed": -0.05}, "barrier_eV": {"r²SCAN": 0.69, "HSE06": 0.76, "DD-PBE0": 0.75, "HISS": 0.81, "HSE06, relaxed": 0.76}, "barrier's_range_across_methods": {"eV": 0.12, "percent_of_their_mean": 16}, "zero-point_change_eV": -0.02, "other_saddles_that_slow_it": [{"over_r²SCAN's_highest_eV": {"r²SCAN": -0.04, "HSE06": -0.04, "DD-PBE0": -0.04, "HISS": -0.01}, "imaginary_wavenumber_cm⁻¹": 71, "zero-point_change_eV": -0.03, "prefactor_THz": {"100 °C": 21.0, "250 °C": 19.0, "400 °C": 18.0}}], "rates": {"100 °C": {"prefactor_THz": 61.0, "log10_of_the_rate_per_second": {"r²SCAN": 4.2, "HSE06": 3.3, "DD-PBE0": 3.4, "HISS": 2.3, "HSE06, relaxed": 3.3}, "range_in_decades": 1.9}, "250 °C": {"prefactor_THz": 59.0, "log10_of_the_rate_per_second": {"r²SCAN": 6.8, "HSE06": 6.1, "DD-PBE0": 6.2, "HISS": 5.4, "HSE06, relaxed": 6.1}, "range_in_decades": 1.4}, "400 °C": {"prefactor_THz": 58.0, "log10_of_the_rate_per_second": {"r²SCAN": 8.2, "HSE06": 7.7, "DD-PBE0": 7.7, "HISS": 7.1, "HSE06, relaxed": 7.7}, "range_in_decades": 1.1}}, "notes": ["Its rates count the other saddle given too, while the barrier and the prefactor beside them are those of r²SCAN's highest alone. A height over it is from single points at both saddles, as the search left them, with spin tested only at a narrow gap. Relaxed HSE06 takes HSE06's."]}], "barriers_of_the_other_hops_that_were_found,_in_r²SCAN_at_the_lower_cutoff_eV": [0.71, 0.76, 2.48], "notes": ["While its hops were searched, it settled 0.08 eV under the first search's lowest form, in r²SCAN, and they start from there."]}], "note_on_the_runs": "A run of rough relaxations has up to four, with the time of all and the steps of the longest.", "run_times": ["rough r²SCAN relaxations of a search, in our DFT code, 30 runs (156 atoms): 233 to 846 s each on 4 vCPUs (AMD EPYC, AMD EPYC 9755, Intel Xeon).", "rough r²SCAN bands, with their saddles and descents, in our DFT code, 52 runs (156 atoms): 154 to 3,018 s each on 4 vCPUs (AMD EPYC, AMD EPYC 9755, Intel Xeon).", "r²SCAN saddle search and single point, in our DFT code (156 atoms): 208 s on 8 vCPUs (AMD EPYC 9755).", "single points in HSE06, DD-PBE0, HISS, with the search for lower states, in our DFT code, 2 runs (156 atoms): 42 to 68 s each on one H100.", "HSE06 saddle search and single point, in our DFT code (156 atoms): 24 s on one H100.", "r²SCAN relaxation and single point, in our DFT code (156 atoms): 218 s on 8 vCPUs (AMD EPYC 9755).", "HSE06 relaxation and single point, in our DFT code (156 atoms): 24 s on one H100.", "the whole cell's rough r²SCAN force constants, by finite differences, in our DFT code, 3 runs (156 atoms): 174 to 182 s each on one H100.", "single points in r²SCAN, HSE06, DD-PBE0, HISS, with the search for lower states, in our DFT code, 2 runs (156 atoms): 41 to 44 s each on one H100."]}